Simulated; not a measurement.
{"property": "nucleation of a metal on a surface: a small cluster, flat against heaped", "metal": "In", "atoms": 3, "substrate": "TiN(111), with a full layer of NH in the places of the next N", "series": ["In clusters on TiN(111), with a full layer of NH in the places of the next N, by the number of atoms", "Clusters of 3 atoms on TiN(111), with a full layer of NH in the places of the next N, by the metal", "Clusters of 3 In atoms, by the substrate"], "slab": "The slab was cut from the bulk crystal, with 7 atomic layers, of which 4 are Ti. The lowest 3 are held at the bulk's places. A held layer of O covers its back. Its cell has 120 atoms. The full, ordered layer is an idealised ending.", "method": "Plane-wave PAW DFT, with a dipole correction, a 3×3 k-mesh and 0.15 eV of Gaussian smearing, from which the energies are extrapolated to none. r²SCAN+rVV10 (cutoff 570 eV) chose the structures. RPBE (510 eV) and PBEsol (510 eV) relaxed those again wherever they give a value, with no wider search. All are on r²SCAN+rVV10's lattice. In the DFT code each final energy had a search for lower electronic states with collinear spins, which doesn't try every magnetic order. There is no spin–orbit, zero-point or thermal term, and no vibrations were calculated. The free atom is in each method's lowest state, which needn't be the real atom's.", "search": "The learned potentials PET-MAD-S v1.6.0 and PET-OMat-S v1.0.0 (with D3) and a third one relaxed 434 random, grown and altered starts, some of them as deep as the lone adatom, and any that split or came within 4.3 Å of its periodic image was dropped. r²SCAN+rVV10 at 450 eV on a 2×2 k-mesh shifted off Γ began to relax 23 of their low structures, and went on with 9, of which 4 had the full settings. A potential also chose some of the relaxations' steps, but every structure here ends on DFT's own forces (at most 0.06 eV/Å, or 0.08 in the other relaxed methods).", "definitions": "A cluster is heaped if an atom sits on top of others, or stands over 1.2 Å above one and clearly further from the slab, so an upright one counts. Any other is called flat, and can be tilted, puckered or even three-dimensional. Either may be a saddle. One under which a bond of the slab has parted counts apart, as reacted. Reactions, alloying and defects weren't searched for. But for their difference, the energies are of the lower of flat and heaped, and a positive binding is a gain.", "known_errors": "This method missed our own marks against measurements. In r²SCAN+rVV10, dimers' binding on metals had a median error of 47% (0.09 eV; always guessing the measured median gives 34%), too strong in 6 of 14, with the right sign in 10 of 11 changes over 0.1 eV. Lone atoms' binding, nearly all on metals, had a median error of 26% (0.53 eV; always guessing the measured median gives 15%), too strong in 21 of 26, with the right sign in 48 of 62 changes over 0.1 eV. Whether the flat cluster of six is the lower gave the observed wetting in 50 of 59 pairs, and wrongly said 'wets' in 9 and 'does not wet' in 0, while guessing that metals alone are wetted gets 50. No nitride, silica or passivated face was among these. A search of twice the effort from another seed, on 25 random pairs of this sort, ended over 0.1 eV lower for 8 of 129 structures and as much higher for 1 (by at most 1.2 eV, or 11% of that one's binding against free atoms). It found 6 forms that the first hadn't, and missed 3. With a denser mesh (and a metal one layer thicker) or a wider sheet, the binding per atom of 12 clusters of four against free atoms moved by at most 0.09 eV (2%). Heaped less flat moved by at most 0.11 eV (10% of its mean size), but for one case whose new search missed the lowest heap, by 2.0 eV.", "energies_eV": {"heaped less flat, for the whole cluster (positive if flat is lower)": {"r²SCAN+rVV10": 0.22, "RPBE": -0.18, "PBEsol": 0.2}, "binding per atom, against lone adatoms": {"r²SCAN+rVV10": -0.21, "RPBE": -0.17, "PBEsol": -0.19}, "binding of the last atom, against a lone adatom": {"r²SCAN+rVV10": -0.38, "RPBE": -0.26, "PBEsol": -0.36}, "binding per atom, against free atoms": {"r²SCAN+rVV10": 1.8, "RPBE": 1.0, "PBEsol": 1.91}}, "agreement_on_the_sign": {"heaped less flat, for the whole cluster (positive if flat is lower)": "the methods disagree", "binding per atom, against lone adatoms": "all 3 methods agree"}, "structures_in_r²SCAN+rVV10": {"surface_cell_ang": [[10.35, 0.0], [-5.17, 8.96]], "flat": {"shape": "planar", "raised_atoms": 0, "distances_between_neighbours_ang": [3.23, 3.28], "each_atom's_nearest_in_the_slab_ang": ["N 2.34, N 2.43, H 2.48, N 2.51, H 2.60, H 2.65", "N 2.35, N 2.36, H 2.49, H 2.51, N 2.53, H 2.59", "N 2.33, N 2.37, H 2.45, H 2.49, N 2.58, H 2.63"], "heights_over_the_clean_slab's_highest_atom_but_H_ang": [1.83, 1.79, 1.8], "largest_move_of_a_slab_atom_but_H_ang": 0.17, "bader_charge_e": 1.92, "atoms'_Hirshfeld_moments_muB": [0.0, 0.0, 0.0], "moment_of_the_cell_muB": 0.0, "work_function_eV": 3.46, "binding_within_the_cluster_lifted_off_and_frozen_eV": 2.63, "binding_of_that_frozen_cluster_to_the_slab_eV": 2.78, "distance_to_its_periodic_image_ang": 4.9, "atoms_from_its_middle_ang": ["In 1.04 0.58 0.02", "In -1.80 2.12 -0.01", "In 0.76 -2.69 -0.01"], "nearest_slab_atoms_ang": ["N -0.82 -2.52 -1.71", "N 1.75 1.96 -1.72", "N -3.40 1.96 -1.73", "N -0.85 3.45 -1.71", "N 1.75 -3.98 -1.73", "N 1.79 -1.01 -1.66", "H 2.16 -4.48 -0.93", "H 2.09 2.59 -0.98", "H -1.52 -2.54 -0.97", "H -4.09 1.91 -0.98", "N -0.83 0.45 -1.64", "H -0.44 4.00 -0.95", "H -1.27 -0.22 -1.00", "H 2.62 -1.17 -1.09", "Ti 0.03 -4.02 -2.87", "Ti -2.55 3.44 -2.91", "H -0.85 -5.50 -0.78", "Ti 2.63 0.51 -2.91", "Ti 0.03 1.97 -2.85", "Ti 0.06 -1.04 -2.88", "H 4.34 0.52 -0.77"]}, "heaped": {"shape": "planar", "raised_atoms": 1, "distances_between_neighbours_ang": [3.06, 3.06, 3.25], "each_atom's_nearest_in_the_slab_ang": ["N 2.27, N 2.29, N 2.43, H 2.50, H 2.50, H 2.59", "N 2.27, N 2.29, N 2.43, H 2.50, H 2.50, H 2.59", "H 3.51"], "heights_over_the_clean_slab's_highest_atom_but_H_ang": [1.69, 1.69, 4.14], "largest_move_of_a_slab_atom_but_H_ang": 0.15, "bader_charge_e": 1.47, "atoms'_Hirshfeld_moments_muB": [0.1, 0.1, 0.3], "moment_of_the_cell_muB": 0.6, "work_function_eV": 3.35, "binding_within_the_cluster_lifted_off_and_frozen_eV": 3.08, "binding_of_that_frozen_cluster_to_the_slab_eV": 2.1, "distance_to_its_periodic_image_ang": 7.7, "atoms_from_its_middle_ang": ["In -0.29 -1.62 -0.82", "In -0.29 1.62 -0.82", "In 0.58 0.00 1.63"], "nearest_slab_atoms_ang": ["N 0.62 2.97 -2.40", "N 0.62 -2.97 -2.40", "N -1.94 1.49 -2.40", "N -1.94 -1.49 -2.40", "N 0.66 0.00 -2.36", "H 1.05 3.56 -1.68", "H 1.05 -3.56 -1.68", "H -2.64 1.41 -1.66", "H -2.64 -1.41 -1.66", "H 1.49 0.00 -1.76", "Ti -1.11 3.01 -3.57", "Ti -1.11 -3.01 -3.57", "Ti -1.11 0.00 -3.58", "Ti 1.51 -1.53 -3.62", "Ti 1.51 1.53 -3.62", "H -1.94 4.48 -1.47", "H -1.94 -4.48 -1.47"]}}, "lone_adatom": {"binding_against_the_free_atom_eV": {"r²SCAN+rVV10": 2.01, "RPBE": 1.17, "PBEsol": 2.1}, "in_r²SCAN+rVV10": {"each_atom's_nearest_in_the_slab_ang": ["N 2.38, N 2.38, N 2.38, H 2.52, H 2.52, H 2.52"], "heights_over_the_clean_slab's_highest_atom_but_H_ang": [1.73], "largest_move_of_a_slab_atom_but_H_ang": 0.08, "bader_charge_e": 0.64, "atoms'_Hirshfeld_moments_muB": [0.0], "moment_of_the_cell_muB": 0.0, "work_function_eV": 3.05}}, "free_atom's_unpaired_electrons": {"r²SCAN+rVV10": 1.0, "RPBE": 1.0, "PBEsol": 1.0}, "clean_slab_in_r²SCAN+rVV10": {"work_function_eV": 2.51}, "other_runs": "Those of the lone adatom, the clean slab and the other references are in this pair's record of two atoms, and each smaller cluster's in its own.", "run_times": ["relaxations with a learned potential, and not DFT, 4 runs (123 atoms): 1 to 16 s each on one shared H100.", "search for a cluster's structures on the learned potential PET-MAD-S v1.6.0 (123 atoms): 663 s on 8 vCPUs (AMD EPYC).", "search for a cluster's structures on the learned potential PET-OMat-S v1.0.0 (123 atoms): 632 s on 8 vCPUs (AMD EPYC).", "r²SCAN+rVV10 points of a first look at a cluster, in the DFT code, 9 runs (123 atoms): 90 to 185 s each on 8 vCPUs (AMD EPYC 9755, Intel Xeon).", "r²SCAN+rVV10 points of a first look at a cluster (first steps chosen on PET-MAD-S v1.6.0, corrected to them), in the DFT code, 9 runs (123 atoms): 73 to 197 s each on 8 vCPUs (AMD EPYC, AMD EPYC 9755, Intel Xeon).", "r²SCAN+rVV10 points of a first look at a cluster (first steps chosen on PET-OMat-S v1.0.0, corrected to them), in the DFT code, 5 runs (123 atoms): 108 to 192 s each on 8 vCPUs (AMD EPYC 9755, Intel Xeon).", "r²SCAN+rVV10 points that relax a cluster (first steps chosen on PET-MAD-S v1.6.0, corrected to them), in the DFT code, 3 runs (123 atoms): 183 to 256 s each on 8 vCPUs (AMD EPYC 9755, Intel Xeon).", "r²SCAN+rVV10 points that relax a cluster (first steps chosen on PET-OMat-S v1.0.0, corrected to them), in the DFT code (123 atoms): 117 s on 8 vCPUs (AMD EPYC 9755).", "r²SCAN+rVV10 points that relax a cluster, with the search for lower states (first steps chosen on PET-MAD-S v1.6.0, corrected to them), in the DFT code, 2 runs (123 atoms): 512 to 995 s each on 32 vCPUs (AMD EPYC, Intel Xeon).", "r²SCAN+rVV10 points that relax a cluster, with the search for lower states (first steps chosen on PET-OMat-S v1.0.0, corrected to them), in the DFT code (123 atoms): 5,249 s on 32 vCPUs (Intel Xeon).", "r²SCAN+rVV10 points that relax a cluster, with the search for lower states, in the DFT code (123 atoms): 1,687 s on 32 vCPUs (AMD EPYC 9755).", "search for a cluster's structures at the lone adatom's depth, on the learned potential PET-MAD-S v1.6.0 (123 atoms): 127 s on 16 vCPUs (AMD EPYC).", "search for a cluster's structures at the lone adatom's depth, on the learned potential PET-OMat-S v1.0.0 (123 atoms): 63 s on 16 vCPUs (Intel Xeon).", "RPBE points that relax a cluster, with the search for lower states (first steps chosen on PET-MAD-S v1.6.0, corrected to them), in the DFT code (123 atoms): 240 s on 32 vCPUs (AMD EPYC).", "PBEsol points that relax a cluster, with the search for lower states (first steps chosen on PET-MAD-S v1.6.0, corrected to them), in the DFT code (123 atoms): 287 s on 32 vCPUs (AMD EPYC).", "r²SCAN+rVV10 single points of a cluster lifted off its slab, with the search for lower states, in the DFT code, 2 runs (3 atoms): 255 to 274 s each on 8 vCPUs (Intel Xeon).", "RPBE points that relax a cluster, with the search for lower states, in the DFT code (123 atoms): 2,176 s on 32 vCPUs (Intel Xeon).", "PBEsol points that relax a cluster, with the search for lower states, in the DFT code (123 atoms): 423 s on 32 vCPUs (Intel Xeon)."]}